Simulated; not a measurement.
{"series": "added HX (3.2 per nm², or 1/2 for each (1×1) cell of the unreconstructed face), on bare AlN(10-10)", "what_changes": "the halogen X", "about": "These values are gathered from the members' own records, and the series may have further members that aren't given here. A pair of members is compared in the methods that have both. The methods disagree on it if two put it in opposite orders, each by more than any stated margin, and it's otherwise too close to tell if one is within that margin. Signs are counted likewise. A percentage is null where the mean size is within the margin. Agreement between methods doesn't show that they're right.", "quantities": [{"quantity": "the mean energy of HX(g) → HX(surface, split or whole), in eV", "methods_and_checks": ["r²SCAN+rVV10, on the lowest structures that a search on learned potentials and DFT's relaxations found. A mean or a change counts from the starting surface. RPBE, rev-vdW-DF2 and HSE06 are single points on the r²SCAN+rVV10 structures and lattice, and of those only rev-vdW-DF2 has dispersion. The cell keeps the untreated lattice, so a modified layer can be strained. Energies have no zero-point, thermal or spin–orbit terms, and none is a barrier. These values haven't been checked against measurements."], "members": [{"member": "F", "note": "The added atoms lie on the surface, and break none of its back bonds. Still whole: 0 of the 3 HF.", "r²SCAN+rVV10": -3.76, "RPBE": -3.2, "rev-vdW-DF2": -3.5, "HSE06": -3.54}, {"member": "Cl", "note": "The added atoms lie on the surface, and break none of its back bonds. Still whole: 0 of the 3 HCl.", "r²SCAN+rVV10": -3.55, "RPBE": -2.9, "rev-vdW-DF2": -3.3, "HSE06": -3.31}, {"member": "Br", "note": "The added atoms lie on the surface, and break none of its back bonds. Still whole: 0 of the 3 HBr.", "r²SCAN+rVV10": -3.58, "RPBE": -2.89, "rev-vdW-DF2": -3.32, "HSE06": -3.32}], "agreement": {"margin": 0.03, "all methods": {"on_each_member's_sign": {"agree": 3, "disagree": 0}, "on_each_pair's_order": {"agree": 2, "disagree": 0, "too_close_to_tell": 1}}, "RPBE against r²SCAN+rVV10": {"on_each_member's_sign": {"agree": 3, "disagree": 0}, "on_each_pair's_order": {"agree": 2, "disagree": 0, "too_close_to_tell": 1}, "mean_difference": 0.633, "mean_absolute_difference_as_percent_of_the_mean_size": 17.4, "mean_absolute_difference_in_changes_between_members_as_percent_of_their_mean_size": 61.9}, "rev-vdW-DF2 against r²SCAN+rVV10": {"on_each_member's_sign": {"agree": 3, "disagree": 0}, "on_each_pair's_order": {"agree": 2, "disagree": 0, "too_close_to_tell": 1}, "mean_difference": 0.257, "mean_absolute_difference_as_percent_of_the_mean_size": 7.1, "mean_absolute_difference_in_changes_between_members_as_percent_of_their_mean_size": 4.8}, "HSE06 against r²SCAN+rVV10": {"on_each_member's_sign": {"agree": 3, "disagree": 0}, "on_each_pair's_order": {"agree": 2, "disagree": 0, "too_close_to_tell": 1}, "mean_difference": 0.24, "mean_absolute_difference_as_percent_of_the_mean_size": 6.6, "mean_absolute_difference_in_changes_between_members_as_percent_of_their_mean_size": 19.0}}}, {"quantity": "the rise of the vacuum level over the slab's inside, in eV", "methods_and_checks": ["r²SCAN+rVV10, on the lowest structures that a search on learned potentials and DFT's relaxations found. A mean or a change counts from the starting surface. RPBE, rev-vdW-DF2 and HSE06 are single points on the r²SCAN+rVV10 structures and lattice, and of those only rev-vdW-DF2 has dispersion. The cell keeps the untreated lattice, so a modified layer can be strained. Energies have no zero-point, thermal or spin–orbit terms, and none is a barrier. These values haven't been checked against measurements."], "members": [{"member": "F", "r²SCAN+rVV10": 1.24, "RPBE": 1.24, "rev-vdW-DF2": 1.17, "HSE06": 1.34}, {"member": "Cl", "r²SCAN+rVV10": 1.38, "RPBE": 1.38, "rev-vdW-DF2": 1.28, "HSE06": 1.47}, {"member": "Br", "r²SCAN+rVV10": 1.09, "RPBE": 1.08, "rev-vdW-DF2": 0.98, "HSE06": 1.18}], "agreement": {"margin": 0.03, "all methods": {"on_each_member's_sign": {"agree": 3, "disagree": 0}, "on_each_pair's_order": {"agree": 3, "disagree": 0}}, "RPBE against r²SCAN+rVV10": {"on_each_member's_sign": {"agree": 3, "disagree": 0}, "on_each_pair's_order": {"agree": 3, "disagree": 0}, "mean_difference": -0.00333, "mean_absolute_difference_as_percent_of_the_mean_size": 0.3, "mean_absolute_difference_in_changes_between_members_as_percent_of_their_mean_size": 3.4}, "rev-vdW-DF2 against r²SCAN+rVV10": {"on_each_member's_sign": {"agree": 3, "disagree": 0}, "on_each_pair's_order": {"agree": 3, "disagree": 0}, "mean_difference": -0.0933, "mean_absolute_difference_as_percent_of_the_mean_size": 7.5, "mean_absolute_difference_in_changes_between_members_as_percent_of_their_mean_size": 13.8}, "HSE06 against r²SCAN+rVV10": {"on_each_member's_sign": {"agree": 3, "disagree": 0}, "on_each_pair's_order": {"agree": 3, "disagree": 0}, "mean_difference": 0.0933, "mean_absolute_difference_as_percent_of_the_mean_size": 7.5, "mean_absolute_difference_in_changes_between_members_as_percent_of_their_mean_size": 3.4}}}, {"quantity": "the energy to take off AlX₃(g), in eV", "methods_and_checks": ["r²SCAN+rVV10. Each value is one local removal from the lowest structure that a search found, with ligands from within 5 Å. What stays behind was only relaxed, so a value is an upper bound, and can jump by several eV between members with the atom that was within reach and how well its hole heals. All the methods share those structures, so their agreement doesn't make such a jump a trend in etching. None has been checked against a measurement. RPBE, rev-vdW-DF2 and HSE06 are single points on the r²SCAN+rVV10 structures and lattice, and of those only rev-vdW-DF2 has dispersion. The cell keeps the untreated lattice, so a modified layer can be strained. Energies have no zero-point, thermal or spin–orbit terms, and none is a barrier."], "members": [{"member": "F", "note": "Bonds cut: 3 Al–N and 2 Al–F. It had 1 of its 3 ligands, and took 2 from other atoms.", "r²SCAN+rVV10": 7.6, "RPBE": 6.03, "rev-vdW-DF2": 6.96, "HSE06": 7.05}, {"member": "Cl", "note": "Bonds cut: 3 Al–N and 2 Al–Cl. It had 1 of its 3 ligands, and took 2 from other atoms.", "r²SCAN+rVV10": 7.64, "RPBE": 5.75, "rev-vdW-DF2": 7.07, "HSE06": 6.89}, {"member": "Br", "note": "Bonds cut: 3 Al–N and 3 Al–Br. It had 1 of its 3 ligands, and took 2 from other atoms.", "r²SCAN+rVV10": 7.73, "RPBE": 5.72, "rev-vdW-DF2": 7.16, "HSE06": 6.88}], "agreement": {"margin": 0.03, "all methods": {"on_each_member's_sign": {"agree": 3, "disagree": 0}, "on_each_pair's_order": {"agree": 0, "disagree": 2, "too_close_to_tell": 1}}, "RPBE against r²SCAN+rVV10": {"on_each_member's_sign": {"agree": 3, "disagree": 0}, "on_each_pair's_order": {"agree": 0, "disagree": 2, "too_close_to_tell": 1}, "mean_difference": -1.82, "mean_absolute_difference_as_percent_of_the_mean_size": 23.8, "mean_absolute_difference_in_changes_between_members_as_percent_of_their_mean_size": 338.5}, "rev-vdW-DF2 against r²SCAN+rVV10": {"on_each_member's_sign": {"agree": 3, "disagree": 0}, "on_each_pair's_order": {"agree": 3, "disagree": 0}, "mean_difference": -0.593, "mean_absolute_difference_as_percent_of_the_mean_size": 7.7, "mean_absolute_difference_in_changes_between_members_as_percent_of_their_mean_size": 53.8}, "HSE06 against r²SCAN+rVV10": {"on_each_member's_sign": {"agree": 3, "disagree": 0}, "on_each_pair's_order": {"agree": 0, "disagree": 2, "too_close_to_tell": 1}, "mean_difference": -0.717, "mean_absolute_difference_as_percent_of_the_mean_size": 9.4, "mean_absolute_difference_in_changes_between_members_as_percent_of_their_mean_size": 230.8}}}, {"quantity": "the energy to take off NH₃(g), in eV", "methods_and_checks": ["r²SCAN+rVV10. Each value is one local removal from the lowest structure that a search found, with ligands from within 5 Å. What stays behind was only relaxed, so a value is an upper bound, and can jump by several eV between members with the atom that was within reach and how well its hole heals. All the methods share those structures, so their agreement doesn't make such a jump a trend in etching. None has been checked against a measurement. RPBE, rev-vdW-DF2 and HSE06 are single points on the r²SCAN+rVV10 structures and lattice, and of those only rev-vdW-DF2 has dispersion. The cell keeps the untreated lattice, so a modified layer can be strained. Energies have no zero-point, thermal or spin–orbit terms, and none is a barrier."], "members": [{"member": "F", "note": "Bonds cut: 3 Al–N and 2 N–H. It had 1 of its 3 ligands, and took 2 from other atoms. With the rest in its lowest known form it would be 4.22 eV in r²SCAN+rVV10.", "r²SCAN+rVV10": 6.42, "RPBE": 5.12, "rev-vdW-DF2": 5.96, "HSE06": 6.05}, {"member": "Cl", "note": "Bonds cut: 3 Al–N and 2 N–H. It had 1 of its 3 ligands, and took 2 from other atoms. With the rest in its lowest known form it would be 5.20 eV in r²SCAN+rVV10.", "r²SCAN+rVV10": 6.11, "RPBE": 4.83, "rev-vdW-DF2": 5.67, "HSE06": 5.77}, {"member": "Br", "note": "Bonds cut: 3 Al–N and 2 N–H. It had 1 of its 3 ligands, and took 2 from other atoms. With the rest in its lowest known form it would be 5.55 eV in r²SCAN+rVV10.", "r²SCAN+rVV10": 6.0, "RPBE": 4.77, "rev-vdW-DF2": 5.59, "HSE06": 5.66}], "agreement": {"margin": 0.03, "all methods": {"on_each_member's_sign": {"agree": 3, "disagree": 0}, "on_each_pair's_order": {"agree": 3, "disagree": 0}}, "RPBE against r²SCAN+rVV10": {"on_each_member's_sign": {"agree": 3, "disagree": 0}, "on_each_pair's_order": {"agree": 3, "disagree": 0}, "mean_difference": -1.27, "mean_absolute_difference_as_percent_of_the_mean_size": 20.6, "mean_absolute_difference_in_changes_between_members_as_percent_of_their_mean_size": 16.7}, "rev-vdW-DF2 against r²SCAN+rVV10": {"on_each_member's_sign": {"agree": 3, "disagree": 0}, "on_each_pair's_order": {"agree": 3, "disagree": 0}, "mean_difference": -0.437, "mean_absolute_difference_as_percent_of_the_mean_size": 7.1, "mean_absolute_difference_in_changes_between_members_as_percent_of_their_mean_size": 11.9}, "HSE06 against r²SCAN+rVV10": {"on_each_member's_sign": {"agree": 3, "disagree": 0}, "on_each_pair's_order": {"agree": 3, "disagree": 0}, "mean_difference": -0.35, "mean_absolute_difference_as_percent_of_the_mean_size": 5.7, "mean_absolute_difference_in_changes_between_members_as_percent_of_their_mean_size": 7.1}}}]}